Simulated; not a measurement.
{"film": "amorphous In–Ga–Zn oxide (In:Ga:Zn = 1:2:1)", "defect": "one F in place of an O", "series": "F atoms in place of O in amorphous In–Ga–Zn oxide (In:Ga:Zn = 1:2:1), from site to site", "method": "Plane-wave PAW DFT in our DFT code, at the one k-point (¼, ¼, ¼) and at the film's own fixed lattice. r²SCAN found the structures, with the middle of a smooth cutoff at 330 eV in the searches and then at 540 eV. HSE06, DD-PBE0 and HISS are single points at those structures, at 510 eV. DD-PBE0 has 1/ε∞ = 0.287 of exact exchange, by the film's calculated ε∞, and HISS is a double range-separated hybrid. An even number of electrons was relaxed without spin, and then tested for a lower magnetic state in r²SCAN, but not in the hybrids. \"HSE06, relaxed\" is no single point, but has each structure converged again in HSE06. At each charge DFT relaxed starting structures about the site. Where a first round of those gave a form of the wanted sort, with an even number of electrons, a learned potential proposed more. The lowest form of that sort was taken, which needn't be the lowest in the cell. Where hops were searched, it then settled, step by step, into any lower minimum that it reaches with its charge kept, either over less than 0.2 eV or, if that minimum is no hop away, by a way no higher than its lowest hop. The film wasn't annealed about it. At +1 it's the ion F⁻ at the chosen O's site, or within 2.5 Å of it. At −1, r²SCAN searched for a form that traps two further electrons on metals, of which one lies within 4.2 Å of that site or of the ion. Where there is none, or the level (+1/−1) lies over the conduction edge, it's a shallow donor as far as this search shows, and any such trap is at most metastable. Its starts had the ion at or beside its site, so that form and level are for an ion that has had no time to diffuse away. Parting into a neutral vacancy and a distant ion is often lower, and is estimated apart, where both were calculated. That adds the vacancy's formation energy to that of the added ion that is its cell's lowest in r²SCAN, with no interaction or barrier. Charge 0 wasn't searched, since all three traps of one electron that we tested gave it to the band in a larger cell. A hop moves the defect by over 1.5 Å, or changes which anions are bonded to each other. It keeps its charge all the way, and in r²SCAN has a barrier back of at least 0.15 eV. Ways on which the charge leaves for a band weren't aimed at, and don't count. A move of under 2.5 Å counts only if the ion both loses a metal and gains one. Changing places with an O was hardly searched. A hop may only cross the void that it's in, and leaving that can take several times as much, so the lowest doesn't show how mobile it is. Its hops were aimed at places between the film's atoms. Most leave its own site vacant, though an O may move in. Those by way of a second vacancy, which may be far lower, weren't searched. A hop's barrier is r²SCAN's highest saddle over the start, with no zero-point energy or correction for images. Where it has several, those within 0.1 eV of that one were tested too, and some lower ones, as where its prefactor is large. Its rate adds the waiting time over any of them that lengthens the wait by a quarter or more in some method. An untested one may still be the slowest. A rate is along that one way, and counts no time in any minimum but the start. A hop's end may fall further. A single hop may be undone, so these aren't the activation energies of diffusion. Climbing-image nudged elastic bands (NEBs) ran towards the likeliest neighbouring minima. A saddle was sought at each hump, and any that converged was relaxed down both sides, until saddles, or NEBs with no hump, joined the two ends, or a few rounds had run. The lowest hops found are given, with each sort of end in turn. Rates are from harmonic transition-state theory with quantum modes and no thermal expansion, times Skodje and Truhlar's tunnelling factor for a parabolic barrier. A prefactor is one saddle's rate divided by exp(−barrier/kT), so it includes the zero-point energy, which the barrier leaves out. Every method's rate has r²SCAN's prefactor, in which any other mode within 15 cm⁻¹ of zero counts as 15. The modes are the whole cell's, at the lower cutoff. Structures and charges are r²SCAN's. A way that was still unjoined after a few rounds of NEBs was dropped, unless those put it under every joined hop, in which case more were run. In, Ga and Zn count as bonded to O, F or N within 2.65, 2.35 and 2.5 Å, and to Cl within 0.35 more. Two anions are bonded within 2.1 Å, or 2.3 with Cl. A metal's count of O leaves out an added O₂. Its bond to O is broken or made if it passes that length by 0.15 Å on both sides.", "film's_making": "The film is modelled by 8 cubic, periodic and stoichiometric cells of 171 atoms, with no surface and no hydrogen of their own. A learned potential cooled each from a melt, at 10 K/ps from 1,900 to 700 K, at no pressure. r²SCAN relaxed the cells to zero pressure, though a cube keeps a shear stress of about 1 GPa, and aged them: it put a vacancy (neutral, and +2) or a proton at each O, or a hydride beside each metal atom, relaxed, undid that and relaxed again, and kept any form that was over 0.04 eV lower with no O–O or metal–metal bond. A wider search can still find lower ones. A sputtered or ALD film isn't made so, and its structure may differ.", "known_errors": "At 14 sites of seven such defects in two compositions, r²SCAN's search was repeated with about twice the starts and paths. Two, of F and Cl in an O's place, found lower starts and hadn't ended. Of the others' 14 lowest barriers, eight stayed within 0.05 eV, and six fell, by 3 to 23%, so a lower hop is often missed. Converged again in cells four times as large, in r²SCAN at the lower cutoff, 13 barriers moved by 0.06 eV (root mean square; 4% of their mean), and one of them by about 20%. Another, which moves 26 atoms, didn't converge there. At the same structures, 94 r²SCAN barriers, none of them O₂'s, differed in VASP by 0.05 eV (root mean square; 4% of their mean), and the oxide ion's by 9%. Against the RPA at the same structures, 131 barriers of F, Cl, N₂ and the oxide ion differed by 8% in r²SCAN, 4% in HSE06, 5% in DD-PBE0 and 14% in HISS (root mean squares, over their mean of 1.3 eV). These defects' prefactors weren't tested, and nor was the harmonic approximation.", "lab_check": "We know of no measured barrier or rate that is surely this defect's, so these values are unchecked.", "cell": {"atoms": "In18 Ga36 Zn18 O99", "side_Å": 13.03, "film's_density_g/cm³": 5.66}, "site": "cell 5, site 163 (InGaZn), an O that was chosen at random, apart from its cell's others, though its defect then led to a lower form of the cell", "charges": [{"charge": "+1", "start": {"it_is": "a fluoride ion", "its_anions": [{"atom": "F", "its_metals_(and_how_many_O_each_has)": "Ga at 1.90 Å (3 O), In at 2.41 Å (4 O)", "Bader_charge_e": -0.8}]}, "search": "18 relaxations at neighbouring places, 7 NEBs and 8 saddles, some of which may be the same", "hops": [{"hop": "F shifts within its site", "its_move_Å": 1.61, "its_metals": {"kept": "In", "lost": "Ga", "gained": "GaZn"}, "from_its_site_at_the_start_and_the_end_Å": [0.4, 1.3], "an_O_ends_within_1_Å_of_where_it_was": false, "saddles_on_the_way": 1, "film's_change": {"furthest_move": "F by 1.61 Å", "move_over_0.5_Å": "1 F, 5 O and 1 Ga", "bonds_broken": "2 In–O, 2 Ga–O and 3 Zn–O", "bonds_made": "2 Ga–O and 3 Zn–O"}, "saddle": {"its_unstable_mode_moves_most": "O", "its_anions": [{"atom": "F", "its_metals_(and_how_many_O_each_has)": "Ga at 1.96 Å (4 O), In at 2.27 Å (4 O)", "Bader_charge_e": -0.8}], "moving_O's_metals": "Ga at 1.87 Å (4 O), Zn at 1.92 Å (4 O), In at 2.03 Å (4 O)", "atoms_within_3.5_Å_of_the_moving_O_xyz": "O 0.00 0.00 0.00; Ga 1.70 0.55 0.57; Zn -1.18 1.48 0.30; In -0.13 -1.07 -1.72; F -2.20 -0.34 -1.18; O 0.91 2.18 0.99; O 2.15 -1.19 1.12; Zn 0.69 -2.59 0.99; O 1.32 0.15 -2.58; O 0.70 -2.87 -0.98; Zn 0.94 2.07 -2.54; O 3.39 0.72 -0.27"}, "end": {"it_is": "a fluoride ion", "its_anions": [{"atom": "F", "its_metals_(and_how_many_O_each_has)": "Ga at 2.03 Å (4 O), In at 2.23 Å (4 O), Zn at 2.32 Å (4 O)", "Bader_charge_e": -0.8}]}, "end_over_the_start_eV": {"r²SCAN": 1.34, "HSE06": 1.44, "DD-PBE0": 1.45, "HISS": 1.57, "HSE06, relaxed": 1.43}, "barrier_eV": {"r²SCAN": 1.51, "HSE06": 1.57, "DD-PBE0": 1.58, "HISS": 1.66, "HSE06, relaxed": 1.54}, "barrier's_range_across_methods": {"eV": 0.15, "percent_of_their_mean": 10}, "notes": ["It has no rates, as the start or the saddle has another imaginary mode, or the saddle none."]}], "barriers_of_the_other_hops_that_were_found,_in_r²SCAN_at_the_lower_cutoff_eV": [2.29, 2.5, 3.31]}], "note_on_the_runs": "A run of rough relaxations has up to four, with the time of all and the steps of the longest.", "run_times": ["rough r²SCAN relaxations of a search, in our DFT code, 15 runs (171 atoms): 401 to 2,666 s each on 4 vCPUs (AMD EPYC, Intel Xeon).", "rough r²SCAN bands, with their saddles and descents, in our DFT code, 21 runs (171 atoms): 580 to 9,849 s each on 4 vCPUs (AMD EPYC, Intel Xeon).", "r²SCAN saddle search and single point, in our DFT code (171 atoms): 207 s on 8 vCPUs (AMD EPYC).", "single points in HSE06, DD-PBE0, HISS, with the search for lower states, in our DFT code, 2 runs (171 atoms): 47 s each on one H100.", "HSE06 saddle search and single point, in our DFT code (171 atoms): 53 s on one H100.", "r²SCAN relaxation and single point, in our DFT code (171 atoms): 269 s on 8 vCPUs (Intel Xeon).", "HSE06 relaxation and single point, in our DFT code (171 atoms): 24 s on one H100.", "the whole cell's rough r²SCAN force constants, by finite differences, in our DFT code, 2 runs (171 atoms): 221 to 233 s each on one H100."]}